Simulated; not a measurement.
{"formula": "GdRuO3", "space_group": "Pnma", "property": "effective masses", "method": {"name": "r²SCAN without spin–orbit coupling or phonons, as the bare bands' conductivity masses, averaged over each edge's carriers at 300 K", "program": "The DFT code and BoltzTraP2 26.3.1", "known_error": "We have no test on magnets or on bands as narrow as its electrons', whose masses depend strongly on the functional, and whose real carriers often hop as small polarons."}, "notes": ["A carrier's mass is the harmonic mean over directions.", "The distance to the next band is the least at one k-point, among the states within 0.1 eV of the edge.", "Spin–orbit coupling on its heavy atoms can change the masses markedly.", "The moments are held in their order, which a real crystal may have lost at 300 K. Another order, even of nearly the same energy, can halve or double a heavy mass.", "Coordinates of k are in the reciprocal axes of the conventional cell.", "The remaining notes are on the crystal's structure and ground state.", "r²SCAN can choose the wrong magnetic order, or give one to a crystal that really has none."], "caution": "Some of these results are doubtful; see the notes after them.", "values": {"electron_mass_mₑ": 3.0, "electron_masses_by_direction_mₑ": {"along a": 2.7, "along c": 3.1, "along b": 3.4}, "electron_density_of_states_mass_mₑ": 5.2, "effective_density_of_conduction_states_at_300_K_per_cm3": 3e+20, "conduction_bottom_at": "near k = (0.42, 0.5, 0.02)", "distance_to_the_next_conduction_band_of_its_spin_eV": 0.01, "hole_mass_mₑ": 2.4, "hole_masses_by_direction_mₑ": {"along a": 1.5, "along c": 2.0, "along b": 22}, "hole_density_of_states_mass_mₑ": 7.8, "effective_density_of_valence_states_at_300_K_per_cm3": 5.4e+20, "valence_top_at": "near k = (0.31, 0.26, 0)", "distance_to_the_next_valence_band_of_its_spin_eV": 0.0}, "structure": {"cell": {"a": 5.944, "b": 7.57, "c": 5.205}, "sites": [["Gd", "4c", 0.0794, 0.25, 0.4679], ["Ru", "4a", 0, 0, 0], ["O", "4c", 0.4464, 0.25, 0.6222], ["O", "8d", 0.1898, 0.555, 0.6795]], "relaxed_in": "r²SCAN", "starting_structure": "a guess, made by putting other elements into another crystal's structure, and relaxing or resizing it with learned potentials"}, "ground_state": {"method": "r²SCAN", "program": "dft", "energy_above_hull_meV_per_atom": 65, "magnetic_order": "antiferromagnetic", "kind_of_order_is_decided_in_this_method": false}, "notes_on_the_results": {"notes": ["HSE06 puts the conduction bottom at zone-boundary point k = (0, 0.5, 0), so the electrons' masses may differ from these.", "HSE06 puts the valence top near k = (0.3, 0.21, 0), so the holes' masses may differ from these.", "The gap of these bands, 0.28 eV, is well under HSE06's, 1.72, but HSE06 can overstate the gaps of such compounds, so either may be the nearer.", "The real crystal may be a metal, without these band edges.", "The remaining notes are on the crystal's structure and ground state.", "The magnetic order is undecided, since the lowest states are too close to rank with confidence.", "In its magnetic order, a distortion shifts atoms by up to 0.01 Å, which is averaged out in the structure that is given.", "Without a U, the gap in r²SCAN of a compound with moments on an open d shell can be several times too narrow.", "The ground state leaves out spin–orbit coupling, which is strong on Ru, and can change or remove the moments, and with them the order and any gap."]}, "run_times": {"this_property": ["r²SCAN single point with band energies, 7 runs (20 atoms, 400 k-points, spin-polarised): from 91 s (bands at 2 k-points) to 2.8 min (bands at 320 k-points) on 16 vCPUs (AMD EPYC), summing to 15 min.", "BoltzTraP2, band interpolation and Boltzmann transport (20 atoms, 14 bands, 627 irreducible k-points): 35 s on 4 vCPUs (Intel Xeon).", "Together these used 4.0 vCPU-hours."]}}